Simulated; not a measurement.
{"formula": "SrY2IrO6", "space_group": "P2_1/c", "property": "orbital make-up of the electronic states", "method": {"name": "r²SCAN, with Löwdin's projections of the states", "program": "our DFT code", "known_error": "In our tests on 61 crystals, our DFT code and VASP agreed within 0.05 eV on a centre and 1 point on a share nine times in ten, but another choice of orbitals often changes a share by 10 to 60% of itself, and typically moves a centre by 0.1 eV, or by 0.3 for an early metal's d and 0.7 for a metal's p."}, "notes": ["Our DFT code projects the states on free atoms' orbitals, made orthogonal by Löwdin's method, and our own script averages over energy, so counts and shares are approximate.", "A shell's centre is the mean energy of the middle 80% of its filled states, over all its element's atoms, and its marks are the means around their 10% and 90% points. Its count includes its share of the bonds, so a formally empty shell has one too.", "What a shell has below the lowest energy that is counted, as in the 2s bands of N, O and F, is left out, so its count can be short.", "Energies are from the valence-band top, and states are counted down to −12 eV. A shell may have gaps between its marks, so its centre is a mean and needn't be a level. Weight in a distant band can pull a mark far out, and the centre too.", "The shares of the highest filled and the lowest empty state are means over any states that are degenerate with them. Those within 0.3 eV can differ, since a flatter band nearby can outweigh that state.", "The rest of the states lies in shells that aren't named, such as most elements' outer s, or in no orbital, as between the atoms. Most metals' empty p shells aren't projected on, so their neighbours' counts and shares take in part of that weight.", "The empty d shell of Sr is projected on for the shares, and not for the counts.", "The d shells of Sr and Y are wide enough to take in part of the neighbours' states, so their weight in the filled states can be too high.", "These states are calculated without spin–orbit coupling, which would split Ir 5d.", "The remaining notes are on the crystal's structure and ground state.", "The magnetic orders were compared without spin–orbit coupling, which is strong on Ir, and can change which is lowest.", "r²SCAN can choose the wrong magnetic order, or give one to a crystal that really has none."], "caution": "The crystal's structure or ground state is in some doubt; see the notes after the results.", "structure": {"cell": {"a": 5.515, "b": 5.986, "c": 10, "beta": 123.61}, "sites": [["Y", "4e", 0.213, 0.0373, 0.7203], ["Sr", "2a", 0, 0, 0], ["Ir", "2d", 0.5, 0, 0.5], ["O", "4e", 0.162, 0.1533, 0.4772], ["O", "4e", 0.2251, 0.7359, 0.3835], ["O", "4e", 0.4295, 0.1246, 0.2865]], "relaxed_in": "r²SCAN", "starting_structure": "a guess, made by putting other elements into a known structure and scaling its cell"}, "values": {"filled_shells": {"Y 4d": {"electrons_per_atom": 1.2, "centre_eV": -4.18, "lower_mark_eV": -6.0, "upper_mark_eV": -2.0}, "Ir 5d": {"electrons_per_atom": 6.7, "centre_eV": -3.27, "lower_mark_eV": -6.2, "upper_mark_eV": -0.2}, "O 2p": {"electrons_per_atom": 5.0, "centre_eV": -3.73, "lower_mark_eV": -5.9, "upper_mark_eV": -1.9}}, "shares_within_0.3_eV_of_the_valence_band_top_percent": {"Ir 5d": 60, "O 2p": 34, "Y 4d": 2, "Sr 4d": 1, "the rest": 2}, "shares_within_0.3_eV_of_the_conduction_band_bottom_percent": {"Ir 5d": 65, "O 2p": 28, "Y 4d": 3, "Sr 4d": 1, "the rest": 2}, "shares_of_the_highest_filled_state_percent": {"Ir 5d": 58, "O 2p": 36, "Y 4d": 2, "Sr 4d": 1, "the rest": 3}, "shares_of_the_lowest_empty_state_percent": {"Ir 5d": 66, "O 2p": 26, "Y 4d": 3, "Sr 4d": 2, "the rest": 2}}, "ground_state": {"method": "r²SCAN", "program": "our DFT code", "energy_above_hull_meV_per_atom": 155, "magnetic_order": "antiferromagnetic"}, "notes_on_the_results": {"notes": ["The remaining notes are on the crystal's structure and ground state.", "The crystal's relaxation moved far from the starting structure.", "The ground state's band edges weren't searched for again with spin–orbit coupling, so its gap with that may be too wide.", "Without a U, the gap in r²SCAN of a compound with moments on an open d shell can be several times too narrow.", "Spin–orbit coupling takes the ground state's largest spin moment from 0.48 to 0.33 μB."]}, "run_times": {"this_property": ["Our DFT code, r²SCAN single point with density of states, 2 runs (40 atoms, 80 k-points, 360-point k-mesh for the density of states, spin-polarised): 5.9 to 6.2 min each on 16 vCPUs (AMD EPYC).", "Of these, the runs added for the analysis of the shells (methods run: r²SCAN) used 95 vCPU-minutes.", "Of these, the runs added for the analysis of the band edges (methods run: r²SCAN) used 99 vCPU-minutes.", "A calculation may also rest on runs that weren't added for it."]}}